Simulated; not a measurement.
{"formula": "ThTe2At2", "space_group": "C2/m", "property": "Bader charges", "method": {"name": "r²SCAN+rVV10, with Bader's analysis of the density", "program": "our DFT code", "known_error": "In our tests on over 100 crystals, our DFT code's and VASP's mean charges of an element differed by 0.01 e in the median, and by about 0.3 e at most, in perchlorates, where our DFT code's match a calculation with all the electrons."}, "notes": ["A Bader charge is not an oxidation state: in a salt it's usually smaller, and in an alloy it also counts how the atoms share the space.", "Our own script averages the atoms' charges, and gives any maximum of the density on a bond between two like atoms of a non-metal or metalloid to those atoms.", "The values leave out spin–orbit coupling.", "The remaining notes are on the crystal's structure and ground state.", "Nearly all the compounds of At from which the hull is built are copies of like elements' compounds, so a missing competing phase is likelier than usual.", "Spin–orbit coupling, left out unless a result names it, is strong in At. In our r²SCAN tests it raised four astatides' formation energies by 0.2 eV per At atom, lowered KAtF₄'s by as much, and narrowed the astatides' gaps by up to 0.9 eV.", "The ground state's two gaps alone don't show whether spin–orbit coupling has inverted the bands.", "Without spin–orbit coupling, a narrow gap in r²SCAN+rVV10 of a compound of Sb, Te, Hg or Tl can be too wide as well as too narrow.", "With spin–orbit coupling a gap in r²SCAN+rVV10 is usually too narrow, unless the bands are inverted, so it needn't be nearer the real one than the gap without."], "structure": {"cell": {"a": 7.813, "b": 14.514, "c": 7.918, "beta": 110.33}, "sites": [["Th", "4g", 0, 0.1408, 0], ["Te", "4i", 0.1291, 0, 0.3354], ["Te", "4i", 0.3369, 0, 0.1185], ["At", "8j", 0.2338, 0.2051, 0.7417]], "relaxed_in": "r²SCAN+rVV10", "starting_structure": "a guess, made by putting other elements into another crystal's structure, with its cell estimated from like compounds, by learned potentials and a fit to DFT's volumes"}, "values": {"mean_charges_e": {"Th": 2.0, "Te": -0.46, "At": -0.54}, "mean_basin_volumes_Å3": {"Th": 23.3, "Te": 43.0, "At": 49.2}}, "ground_state": {"method": "r²SCAN+rVV10", "program": "our DFT code", "energy_above_hull_meV_per_atom": 0, "magnetic_order": "none"}, "run_times": {"this_property": ["Our DFT code, r²SCAN+rVV10 single point with Bader charges (10 atoms, 108 k-points): 9 s on 16 vCPUs (AMD EPYC)."]}}